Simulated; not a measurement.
{"formula": "LiSr3RhO6", "space_group": "R-3c", "property": "magnetic ground state among collinear orders", "method": {"name": "r²SCAN", "program": "dft", "known_error": "On oxides and halides that come out as metals without a U in our tests, it told rightly whether a magnet has a net moment or is an antiferromagnet in 25 of 44, and gave moments to 32 of 38 that have no magnetic order. Its competing phases and elements may have used any of our builds. Put on one zero, their energies agreed within 0.13 meV per atom in nine of ten, but about one magnetic run in fifty ended in another state."}, "notes": ["The moments are spins alone, and a site's is that within a sphere whose radius is about 0.4 of its atom's shortest bond. That holds only a third to three quarters of a 4d or 5d ion's spin.", "Without a U, r²SCAN can turn an insulating oxide or halide with moments into a metal.", "r²SCAN can give a metal moments that are too large, or that the real one lacks, and can choose the wrong order."], "caution": "Some of these results are doubtful; see the notes after them.", "values": {"magnetic_order": "ferromagnetic", "kind_of_order_is_decided_in_this_method": true, "net_moment_μB_per_formula_unit": 2.0, "magnetisation_T": 0.16, "site_moments_μB": {"Rh": 0.92, "O": [0.19, 0.09]}, "spin_polarisation_at_fermi_level_percent": -100, "whole_band_gap_of_the_insulating_spin_eV": 3.09, "list_of_orders": [{"order": "parallel spins", "energy_meV_per_magnetic_atom": 0}, {"order": "spins opposed in none of the Rh–Rh pairs at 5.53 Å, 1/3 at 5.84 Å and 1/3 at 6.66 Å", "energy_meV_per_magnetic_atom": 10.2}, {"order": "spins opposed in none of the Rh–Rh pairs at 5.53 Å, 2/3 at 5.84 Å and 2/3 at 6.66 Å", "energy_meV_per_magnetic_atom": 21}, {"order": "spins opposed in all of the Rh–Rh pairs at 5.53 Å, 1/3 at 5.84 Å and 2/3 at 6.66 Å", "energy_meV_per_magnetic_atom": 29}]}, "structure": {"cell": {"a": 9.609, "c": 11.08}, "sites": [["Li", "6a", 0, 0, 0.25], ["Sr", "18e", 0.3608, 0, 0.25], ["Rh", "6b", 0, 0, 0], ["O", "36f", 0.0215, 0.1745, 0.3942]], "relaxed_in": "r²SCAN", "starting_structure": "a guess, made by putting other elements into another crystal's structure, and relaxing or resizing it with learned potentials"}, "ground_state": {"method": "r²SCAN", "program": "dft", "energy_above_hull_meV_per_atom": 0}, "notes_on_the_results": {"notes": ["By their coarse meshes of k-points, the list's energies can be several meV off.", "The polarisation is averaged over about 0.1 eV, and is negative since it favours the minority spin.", "This is the lowest state found from ten collinear starts. The list's distances and energies, per Rh, are from rougher runs with fewer k-points, on the structure to which parallel spins first relaxed. With the two compared states relaxed and with the full k-points, the best other state of short period (spins opposed in all of the pairs at 5.53 Å, 1/3 at 5.84 Å and 2/3 at 6.66 Å) lies 8.0 meV per Rh higher. An order that turns over less often, as with two layers up and two down, or unevenly, as with one spin in four, lies closer to parallel spins, at +5.3 meV per Rh with the full k-points, but isn't counted as the best other state. The gap depends on the magnetic order: on the k-points of the final runs in r²SCAN, an order with opposed spins at +8.0 meV per Rh has a gap of about 0.3 eV, where the given order has none. The list leaves out further states, from +33 up.", "Parallel spins gain 9.6 meV per Rh on leaving the crystal's symmetry, under which the electrons share a degenerate level's orbitals equally. That comes from filling some of those orbitals rather than others, together with the distortion, and mostly from the filling if the atoms hardly move.", "A distortion to a lower symmetry strains the crystal by up to 1.3% and shifts atoms by up to 0.07 Å, which is averaged out in the structure that is given. Before that averaging, Rh has 6 O (2 at 1.93 and 4 at 1.99 Å).", "It is a half-metal, with its gap in the majority spin.", "The ground state leaves out spin–orbit coupling, which is strong on Rh, and can change or remove the moments, and with them the order and any gap."]}}